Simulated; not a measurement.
{"formula": "Pb2TeO6", "space_group": "P-31c", "property": "band gap", "method": {"name": "HSE06, without phonons or spin–orbit coupling, but for the values that name the coupling", "program": "dft", "known_error": "In our tests on 150 semiconductors to which it gave 1 to 4 eV, HSE06 missed the measured gap by 0.3 eV on average, and was up to about 1 eV too narrow in ionic ones."}, "notes": ["HSE06's band edges were sought on its k-mesh, at points where the ground state's bands lie at or near their edges, and where its own levels pointed to a narrower gap. So a place that symmetry doesn't fix is usually taken from those bands, and is only rough.", "The change that spin–orbit coupling makes to the gap is from HSE06 made self-consistent with it.", "In our tests on 16 gaps under 4 eV, HSE06 with the coupling was 0.2 eV narrower than measured on average, and it can be 1 eV narrower in an ionic crystal.", "Coordinates of k are in the reciprocal axes of the conventional cell."], "structure": {"cell": {"a": 5.498, "c": 10.56}, "sites": [["Pb", "2b", 0, 0, 0], ["Pb", "2c", "1/3", "2/3", 0.25], ["Te", "2d", "2/3", "1/3", 0.25], ["O", "12i", 0.032, 0.3896, 0.6446]], "relaxed_in": "r²SCAN", "starting_structure": "a guess, made by putting other elements into another crystal's structure, and relaxing or resizing it with learned potentials"}, "values": {"band_gap_eV": 2.2, "gap_type": "indirect", "valence_top_at": "near k = (0.33, 0.33, 0.33)", "conduction_bottom_at": "Γ", "least_direct_gap_eV": 2.65, "least_direct_gap_at": "Γ", "band_gap_with_spin_orbit_eV": 2.15, "least_direct_gap_with_spin_orbit_eV": 2.61}, "ground_state": {"method": "r²SCAN", "program": "dft", "energy_above_hull_meV_per_atom": 0, "band_gap_eV": 1.51, "band_gap_with_spin_orbit_eV": 1.47, "magnetic_order": "none"}, "run_times": {"this_property": ["HSE06 single point with band energies, 2 runs (18 atoms): 17 s (18 k-points, bands at 1 k-point) and 41 s (48 k-points, bands at 2 k-points) on 16 vCPUs (Intel Xeon).", "HSE06+SOC single point with band energies (18 atoms, 18 k-points, bands at 1 k-point): 58 s on 32 vCPUs (Intel Xeon).", "Together these used 46 vCPU-minutes."]}}